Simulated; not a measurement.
{"property": "nucleation of a metal on a surface: a small cluster, flat against heaped", "metal": "Cu", "atoms": 2, "substrate": "monolayer WSe₂", "series": ["Cu clusters on monolayer WSe₂, by the number of atoms", "Clusters of 2 atoms on monolayer WSe₂, by the metal", "Clusters of 2 Cu atoms, by the substrate"], "slab": "It's one free-standing layer. Its cell has 48 atoms.", "method": "Plane-wave PAW DFT, with a dipole correction, a 2×2 k-mesh and 0.03 eV of Gaussian smearing, from which the energies are extrapolated to none. r²SCAN+rVV10 (cutoff 450 eV) chose the structures. PBEsol (420 eV) and rev-vdW-DF2 (420 eV) relaxed those again wherever they give a value, with no wider search. Each of these has its own lattice constant. HSE06+D3(BJ) (420 eV) gives single points on r²SCAN+rVV10's structures. In the DFT code each final energy had a search for lower electronic states with collinear spins, which doesn't try every magnetic order. There is no spin–orbit, zero-point or thermal term, and no vibrations were calculated. The free atom is in each method's lowest state, which needn't be the real atom's.", "search": "The learned potentials PET-MAD-S v1.6.0 and PET-OMat-S v1.0.0 (with D3) and a third one relaxed 350 random, grown and altered starts, and any that split or came within 4.3 Å of its periodic image was dropped. r²SCAN+rVV10 at 450 eV on a 1×1 k-mesh shifted off Γ began to relax 16 of their low structures, and went on with 7, of which 3 had the full settings. A potential also chose some of the relaxations' steps, but every structure here ends on DFT's own forces (at most 0.06 eV/Å, or 0.08 in the other relaxed methods).", "definitions": "A cluster is heaped if an atom sits on top of others, or stands over 1.2 Å above one and clearly further from the slab, so an upright one counts. Any other is called flat, and can be tilted, puckered or even three-dimensional. Either may be a saddle. One under which a bond of the slab has parted counts apart, as reacted. Reactions, alloying and defects weren't searched for. But for their difference, the energies are of the lower of flat and heaped, and a positive binding is a gain.", "known_errors": "This method missed our own marks against measurements. In r²SCAN+rVV10, dimers' binding on metals had a median error of 47% (0.09 eV; always guessing the measured median gives 34%), too strong in 6 of 14, with the right sign in 10 of 11 changes over 0.1 eV. Lone atoms' binding, nearly all on metals, had a median error of 26% (0.53 eV; always guessing the measured median gives 15%), too strong in 21 of 26, with the right sign in 48 of 62 changes over 0.1 eV. Whether the flat cluster of six is the lower gave the observed wetting in 50 of 59 pairs, and wrongly said 'wets' in 9 and 'does not wet' in 0, while guessing that metals alone are wetted gets 50. No nitride, silica or passivated face was among these. A search of twice the effort from another seed, on 25 random pairs of this sort, ended over 0.1 eV lower for 8 of 129 structures and as much higher for 1 (by at most 1.2 eV, or 11% of that one's binding against free atoms). It found 6 forms that the first hadn't, and missed 3. With a denser mesh (and a metal one layer thicker) or a wider sheet, the binding per atom of 12 clusters of four against free atoms moved by at most 0.09 eV (2%). Heaped less flat moved by at most 0.11 eV (10% of its mean size), but for one case whose new search missed the lowest heap, by 2.0 eV.", "energies_eV": {"heaped less flat, for the whole cluster (positive if flat is lower)": {"r²SCAN+rVV10": -0.14, "PBEsol": -0.11, "rev-vdW-DF2": -0.19, "HSE06+D3(BJ)": -0.09}, "binding per atom, against lone adatoms": {"r²SCAN+rVV10": 0.53, "PBEsol": 0.53, "rev-vdW-DF2": 0.64, "HSE06+D3(BJ)": 0.54}, "binding of the last atom, against a lone adatom": {"r²SCAN+rVV10": 1.06, "PBEsol": 1.05, "rev-vdW-DF2": 1.27, "HSE06+D3(BJ)": 1.07}, "energy per atom over the bulk metal": {"r²SCAN+rVV10": 2.29, "PBEsol": 2.17, "rev-vdW-DF2": 1.95}, "binding per atom, against free atoms": {"r²SCAN+rVV10": 1.85, "PBEsol": 1.91, "rev-vdW-DF2": 1.64, "HSE06+D3(BJ)": 1.59}}, "agreement_on_the_sign": {"heaped less flat, for the whole cluster (positive if flat is lower)": "all 4 methods agree", "binding per atom, against lone adatoms": "all 4 methods agree"}, "structures_in_r²SCAN+rVV10": {"surface_cell_ang": [[13.2, 0.0], [6.6, 11.43]], "flat": {"shape": "a line", "raised_atoms": 0, "distances_between_neighbours_ang": [2.29], "each_atom's_nearest_in_the_slab_ang": ["Se 2.50", "Se 2.42, Se 2.48, Se 2.48"], "heights_over_the_clean_slab's_highest_atom_but_H_ang": [1.99, 1.51], "largest_move_of_a_slab_atom_but_H_ang": 0.08, "bader_charge_e": 0.28, "atoms'_Hirshfeld_moments_muB": [0.0, 0.0], "moment_of_the_cell_muB": 0.0, "highest_filled_and_lowest_empty_level_on_the_mesh_from_the_vacuum_eV": [-4.62, -3.68], "binding_within_the_cluster_lifted_off_and_frozen_eV": 2.21, "binding_of_that_frozen_cluster_to_the_slab_eV": 1.34, "distance_to_its_periodic_image_ang": 11.3, "atoms_from_its_middle_ang": ["Cu -0.97 -0.56 0.24", "Cu 0.97 0.56 -0.24"], "nearest_slab_atoms_ang": ["Se 2.64 1.52 -1.69", "Se 0.99 -1.42 -1.73", "Se -0.73 1.57 -1.73", "Se -2.32 -1.34 -1.71", "W 0.95 0.55 -3.37"]}, "heaped": {"shape": "a line", "raised_atoms": 1, "distances_between_neighbours_ang": [2.22], "each_atom's_nearest_in_the_slab_ang": ["Se 4.02", "Se 2.38, Se 2.38, Se 2.38"], "heights_over_the_clean_slab's_highest_atom_but_H_ang": [3.54, 1.32], "largest_move_of_a_slab_atom_but_H_ang": 0.11, "bader_charge_e": 0.07, "atoms'_Hirshfeld_moments_muB": [0.0, 0.0], "moment_of_the_cell_muB": 0.0, "highest_filled_and_lowest_empty_level_on_the_mesh_from_the_vacuum_eV": [-4.79, -3.6], "binding_within_the_cluster_lifted_off_and_frozen_eV": 2.25, "binding_of_that_frozen_cluster_to_the_slab_eV": 1.44, "distance_to_its_periodic_image_ang": 13.2, "atoms_from_its_middle_ang": ["Cu 0.00 -0.01 1.11", "Cu 0.00 0.01 -1.11"], "nearest_slab_atoms_ang": ["Se -1.74 1.01 -2.39", "Se 1.74 1.01 -2.39", "Se 0.00 -2.00 -2.39", "W 0.00 0.00 -4.01"]}}, "states_in_HSE06+D3(BJ)": {"flat": {"moment_of_the_cell_muB": 0.0, "highest_filled_and_lowest_empty_level_on_the_mesh_from_the_vacuum_eV": [-4.55, -3.4]}, "heaped": {"moment_of_the_cell_muB": 0.0, "highest_filled_and_lowest_empty_level_on_the_mesh_from_the_vacuum_eV": [-4.95, -3.4]}, "clean slab": {"band_edges_from_the_vacuum_on_a_3x3_mesh_through_Gamma_eV": [-5.48, -3.44]}, "D3's_part_of_heaped_less_flat_which_can_jump_with_coordination_eV": 0.18}, "lone_adatom": {"binding_against_the_free_atom_eV": {"r²SCAN+rVV10": 1.32, "PBEsol": 1.38, "rev-vdW-DF2": 1.01, "HSE06+D3(BJ)": 1.05}, "in_r²SCAN+rVV10": {"each_atom's_nearest_in_the_slab_ang": ["Se 2.36, Se 2.36, Se 2.36"], "heights_over_the_clean_slab's_highest_atom_but_H_ang": [1.33], "largest_move_of_a_slab_atom_but_H_ang": 0.09, "bader_charge_e": 0.23, "atoms'_Hirshfeld_moments_muB": [0.4], "moment_of_the_cell_muB": 1.0, "highest_filled_and_lowest_empty_level_on_the_mesh_from_the_vacuum_eV": [-4.15, -3.65]}}, "free_atom's_unpaired_electrons": {"r²SCAN+rVV10": 1.0, "PBEsol": 1.0, "rev-vdW-DF2": 1.0, "HSE06+D3(BJ)": 1.0}, "bulk_metal_cohesive_energy_eV": {"r²SCAN+rVV10": 4.14, "PBEsol": 4.08, "rev-vdW-DF2": 3.6}, "clean_slab_in_r²SCAN+rVV10": {"band_edges_from_the_vacuum_on_a_3x3_mesh_through_Gamma_eV": [-5.35, -3.64]}, "run_times": ["relaxations with a learned potential, and not DFT, 6 runs (49 to 50 atoms): 1 to 6 s each on one shared H100.", "search for a cluster's structures on the learned potential PET-MAD-S v1.6.0, 2 runs (49 to 50 atoms): 95 to 177 s each on 8 vCPUs (AMD EPYC).", "search for a cluster's structures on the learned potential PET-OMat-S v1.0.0, 2 runs (49 to 50 atoms): 51 to 133 s each on 8 vCPUs (AMD EPYC, Intel Xeon).", "r²SCAN+rVV10 points of a first look at a cluster, in the DFT code, 12 runs (49 to 50 atoms): 73 to 138 s each on 8 vCPUs (AMD EPYC).", "r²SCAN+rVV10 points of a first look at a cluster (first steps chosen on PET-MAD-S v1.6.0, corrected to them), in the DFT code, 4 runs (49 to 50 atoms): 84 to 137 s each on 8 vCPUs (AMD EPYC).", "r²SCAN+rVV10 points of a first look at a cluster (first steps chosen on PET-OMat-S v1.0.0, corrected to them), in the DFT code, 7 runs (49 to 50 atoms): 82 to 138 s each on 8 vCPUs (AMD EPYC).", "r²SCAN+rVV10 points that relax a cluster (first steps chosen on PET-MAD-S v1.6.0, corrected to them), in the DFT code (50 atoms): 76 s on 8 vCPUs (AMD EPYC).", "r²SCAN+rVV10 points that relax a cluster, in the DFT code, 5 runs (49 to 50 atoms): 42 to 231 s each on 8 vCPUs (AMD EPYC, Intel Xeon).", "r²SCAN+rVV10 points that relax a cluster, with the search for lower states (first steps chosen on PET-OMat-S v1.0.0, corrected to them), in the DFT code, 2 runs (49 to 50 atoms): 224 to 353 s each on 16 vCPUs (AMD EPYC).", "r²SCAN+rVV10 points that relax a cluster, with the search for lower states (first steps chosen on PET-MAD-S v1.6.0, corrected to them), in the DFT code, 2 runs (50 atoms): 227 to 358 s each on 16 vCPUs (AMD EPYC).", "PBEsol points that relax a cluster, with the search for lower states (first steps chosen on PET-OMat-S v1.0.0, corrected to them), in the DFT code, 2 runs (49 to 50 atoms): 135 to 138 s each on 16 vCPUs (AMD EPYC).", "rev-vdW-DF2 points that relax a cluster, with the search for lower states (first steps chosen on PET-OMat-S v1.0.0, corrected to them), in the DFT code, 2 runs (49 to 50 atoms): 189 to 267 s each on 16 vCPUs (AMD EPYC).", "HSE06+D3(BJ) single point of a cluster on its slab, with the search for lower states, in the DFT code, 3 runs (49 to 50 atoms): 44 to 47 s each on one H100.", "r²SCAN+rVV10 single points of a cluster lifted off its slab, with the search for lower states, in the DFT code, 2 runs (2 atoms): 25 to 27 s each on 8 vCPUs (AMD EPYC).", "PBEsol points that relax a cluster, with the search for lower states (first steps chosen on PET-MAD-S v1.6.0, corrected to them), in the DFT code (50 atoms): 70 s on 16 vCPUs (AMD EPYC).", "rev-vdW-DF2 points that relax a cluster, with the search for lower states (first steps chosen on PET-MAD-S v1.6.0, corrected to them), in the DFT code (50 atoms): 131 s on 16 vCPUs (AMD EPYC).", "r²SCAN+rVV10 scan of a sheet's lattice constant in the DFT code (3 atoms): 15 s on 8 vCPUs (AMD EPYC).", "r²SCAN+rVV10 relaxation of a clean slab (48 atoms): 223 s on 16 vCPUs (AMD EPYC).", "test of whether clusters break a slab's bonds, on the learned potential PET-MAD-S v1.6.0 (52 atoms): 75 s on 4 vCPUs (Intel Xeon).", "test of whether clusters break a slab's bonds, on the learned potential PET-OMat-S v1.0.0 (52 atoms): 57 s on 4 vCPUs (Intel Xeon).", "drawing of a cluster's random starts, 14 runs (49 to 54 atoms): 2 to 3 s each on 4 vCPUs (AMD EPYC).", "r²SCAN+rVV10 points that relax a cluster (first steps chosen on PET-OMat-S v1.0.0, corrected to them), in the DFT code (49 atoms): 182 s on 8 vCPUs (AMD EPYC).", "PBEsol scan of a sheet's lattice constant in the DFT code (3 atoms): 18 s on 8 vCPUs (AMD EPYC).", "PBEsol relaxation of a clean slab, 2 runs (48 atoms): 10 to 51 s each on 16 vCPUs (AMD EPYC).", "rev-vdW-DF2 scan of a sheet's lattice constant in the DFT code (3 atoms): 22 s on 8 vCPUs (AMD EPYC).", "rev-vdW-DF2 relaxation of a clean slab, 2 runs (48 atoms): 14 to 85 s each on 16 vCPUs (AMD EPYC).", "r²SCAN+rVV10 single point of a clean slab, with the search for lower states, in the DFT code (48 atoms): 201 s on 16 vCPUs (AMD EPYC).", "r²SCAN+rVV10 states of a free atom in the DFT code (1 atoms): 31 s on 8 vCPUs (AMD EPYC).", "r²SCAN+rVV10 relaxation of a bulk metal in the DFT code (1 atoms): 8 s on 8 vCPUs (AMD EPYC).", "r²SCAN+rVV10 single point of a clean slab, for its band edges, in the DFT code (48 atoms): 7 s on one H200.", "PBEsol single point of a clean slab, with the search for lower states, in the DFT code (48 atoms): 54 s on 16 vCPUs (AMD EPYC).", "PBEsol states of a free atom in the DFT code (1 atoms): 11 s on 8 vCPUs (AMD EPYC).", "PBEsol relaxation of a bulk metal in the DFT code (1 atoms): 7 s on 8 vCPUs (AMD EPYC).", "rev-vdW-DF2 single point of a clean slab, with the search for lower states, in the DFT code (48 atoms): 63 s on 16 vCPUs (AMD EPYC).", "rev-vdW-DF2 states of a free atom in the DFT code (1 atoms): 23 s on 8 vCPUs (AMD EPYC).", "rev-vdW-DF2 relaxation of a bulk metal in the DFT code (1 atoms): 8 s on 8 vCPUs (AMD EPYC).", "HSE06+D3(BJ) single point of a clean slab, with the search for lower states, in the DFT code (48 atoms): 40 s on one H200.", "HSE06+D3(BJ) states of a free atom in the DFT code (1 atoms): 22 s on 8 vCPUs (AMD EPYC).", "HSE06+D3(BJ) single point of a clean slab, for its band edges, in the DFT code (48 atoms): 12 s on one H200."]}